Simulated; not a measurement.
{"title": "Electromigration barriers: the Ir vacancy in Ir", "crystal": {"formula": "Ir", "structure": "fcc", "space group": "Fm-3m (225)", "r²SCAN conventional cell's edges in Å, and its angles": [3.845, 3.845, 3.845, 90.0, 90.0, 90.0]}, "method": "Plane-wave PAW DFT in our DFT code, in a periodic cell of 108 sites, at the perfect crystal's lattice at 0 K, with no spin–orbit coupling or zero-point energy. The learned potential PET-MAD proposed the starting structures, and gives none of the values. Structures and vibrations are r²SCAN's, without spin, with 0.25 eV of Gaussian smearing and k-points about 0.19 Å⁻¹ apart. Energies are single points on an interpolated mesh that is three times as fine, extrapolated from 0.15 eV of smearing to none, each with a search for lower electronic and magnetic states at 0.39 Å⁻¹. PBEsol and RPBE take those structures, scaled to their own volumes of the crystal. The smooth cutoff's middle is 570 eV in r²SCAN and 360 eV in the others. Each energy is corrected to zero pressure, by r²SCAN's stress and bulk modulus.", "lab_check": "This method missed its lab check. The main method differed from the measured values of 12 energies of vacancies' formation and migration by 12% on average; 5 elements' activation energies of self-diffusion by 3% on average; 5 elements' diffusion coefficients at high temperatures by a factor of 6.9 on average (all too low); 7 tracers' activation energies in compounds by 27% on average (5 too high); and 4 tracers' diffusion coefficients in compounds by a factor of 110 on average (all too low). Those are in Al, Co, Cu, Mo, MoSi2, Ni2Si, Ni3Al, NiAl, TiAl and W, and we found no firm value for Ru, Rh or Ir. Only the compounds' tracers were outside our limits. Compounds were taken as exactly stoichiometric, though a slight excess of one element can move their energies by more than these misses.", "our_tests": "In r²SCAN, in five or six crystals of high symmetry, cells of over twice the size moved 24 single defects' formation energies by 2% on average (0.13 eV at most), and 10 vacancies' barriers by 2% (0.08 eV). One of those cells' 9 searches for an interstitial missed its lowest form, by 0.2 eV. Denser k-points moved such energies by under 1% on average, and prefactors by up to threefold. A second search, on another potential, repeated 20 of 20 defects' barriers, and VASP's single points differed on 13 by under 1% on average (0.04 eV at most). A search can still miss a lower form or route. ", "about": "As this defect travels it carries 1 Ir atom the other way. A migration barrier is the highest saddle of the lowest route found on which the defect advances without end, over the lowest form that has the same atoms, which needn't lie on that route. How much it carries depends on its number too, so the activation energy adds its formation energy, with atoms taken from or given to the bulk. Rates are from classical harmonic transition-state theory, with the forms in equilibrium with each other, and are poor for barriers under about 0.15 eV. All methods use r²SCAN's vibrations of all the free atoms, in which any mode under 1.0 THz counts as that, but for a saddle's unstable one. Diffusion is that of a walk on the listed hops. A hop with no prefactor of its own takes that of r²SCAN's limiting one, and a form with no vibrations of its own takes the entropy of r²SCAN's lowest. The walk's count of parallel paths can be threefold off. The temperatures stand for a working chip, an accelerated test and the hottest step in making its wiring, at zero pressure. The current's force isn't calculated here. Lengths are in Å, volumes in Å³, charges in e and moments in μB. Bader charges are rough, and are left out where the program found their basins unstable.", "search": {"about": "The potential tried hops of near atoms into an empty site, and of two in a chain where one alone fell back. The defect had to stay within about 5 Å across, with at most three further misplaced atoms or empty sites. It sought no saddle over 7 eV. r²SCAN screened the likely hops by single points, and refined the lowest routes by climbing-image elastic bands.", "on the potential": {"forms": 1, "elastic bands": 3}, "in r²SCAN": {"single points": 3, "relaxations": 1, "elastic bands": 1}}, "formation energy of its lowest form, eV": {"r²SCAN": 1.64, "PBEsol": 1.89, "RPBE": 1.54, "spread": "0.35 eV, or 21% of their mean size"}, "supercell": [[-11.5349, 0.0, 0.0], [0.0, 0.0, -11.5349], [0.0, -11.5349, 0.0]], "perfect crystal, in r²SCAN": {"Ir": {"mean Bader volume": 14.2}}, "forms, with energies over each method's lowest": [{"form": 1, "energy, eV": {"r²SCAN": 0.0, "PBEsol": 0.0, "RPBE": 0.0}, "in r²SCAN": {"parts": [{"part": "Ir vacancy", "neighbours": {"Ir": "12 at 2.68"}, "neighbours in the perfect cell": {"Ir": "12 at 2.72"}}], "structure": {"elements, in order": "Ir107", "positions": [[-3.8194, -9.6124, -9.6125], [-1.8967, -7.716, -9.6125], [-0.0001, -5.7932, -9.6124], [-1.8963, -9.6124, -7.7163], [-0.0002, -7.7163, -7.7162], [-0.0001, -9.6125, -5.7932], [-7.7157, -9.6124, -9.6125], [-5.7675, -7.6903, -9.6123], [-3.8388, -5.7736, -9.6124], [-1.9222, -3.8449, -9.6126], [0.0001, -1.8968, -9.6125], [-5.7675, -9.6124, -7.6901], [-3.8416, -7.691, -7.691], [-1.9214, -5.7708, -7.6911], [-0.0001, -3.8449, -7.6902], [-3.8387, -9.6125, -5.7737], [-1.9215, -7.691, -5.7708], [-0.0001, -5.7738, -5.7737], [-1.9222, -9.6124, -3.8451], [0.0, -7.6902, -3.8449], [0.0, -9.6124, -1.8969], [-9.6389, -7.7164, -9.6124], [-7.6963, -5.7739, -9.6124], [-5.7675, -3.8449, -9.6124], [-3.8386, -1.9161, -9.6125], [-1.896, 0.0264, -9.6126], [-9.6388, -9.6125, -7.7162], [-7.6934, -7.691, -7.691], [-5.7675, -5.7663, -7.6881], [-3.846, -3.8449, -7.688], [-1.9214, -1.9191, -7.6911], [0.0, 0.0267, -7.7168], [-7.6963, -9.6124, -5.7737], [-5.7675, -7.688, -5.7665], [-3.8431, -5.7693, -5.7693], [-1.9244, -3.8449, -5.7664], [0.0, -1.916, -5.774], [-5.7675, -9.6123, -3.8449], [-3.846, -7.688, -3.845], [-1.9244, -5.7663, -3.845], [0.0, -3.8448, -3.845], [-3.8387, -9.6125, -1.9162], [-1.9215, -7.691, -1.9191], [-0.0001, -5.7737, -1.9163], [-1.8964, -9.6124, 0.0261], [-0.0002, -7.7161, 0.026], [-9.6128, -3.845, -9.6125], [-7.6963, -1.9162, -9.6124], [-5.7674, 0.0002, -9.6124], [-9.6137, -5.7709, -7.6911], [-7.689, -3.845, -7.688], [-5.7674, -1.9235, -7.688], [-3.8416, 0.0011, -7.6912], [-9.6136, -7.691, -5.7709], [-7.6919, -5.7694, -5.7694], [-5.7675, -3.8449, -5.7672], [-3.843, -1.9204, -5.7695], [-1.9213, 0.0011, -5.7709], [-9.6127, -9.6124, -3.8451], [-7.689, -7.688, -3.845], [-5.7675, -5.7672, -3.8449], [-3.8453, -3.8449, -3.845], [-1.9244, -1.9234, -3.845], [0.0, 0.0002, -3.8449], [-7.6962, -9.6124, -1.9161], [-5.7675, -7.688, -1.9235], [-3.8431, -5.7692, -1.9206], [-1.9244, -3.8449, -1.9235], [0.0001, -1.9162, -1.9162], [-5.7675, -9.6124, 0.0003], [-3.8417, -7.691, 0.001], [-1.9215, -5.7708, 0.0011], [0.0, -3.845, 0.0002], [-9.6388, 0.0263, -9.6124], [-9.6135, -1.9192, -7.691], [-7.6933, 0.0011, -7.691], [-9.6106, -3.845, -5.7665], [-7.6919, -1.9205, -5.7694], [-5.7675, -0.0019, -5.7664], [-9.6106, -5.7664, -3.845], [-7.6897, -3.8449, -3.8451], [-5.7675, -1.9228, -3.8449], [-3.8461, -0.0019, -3.845], [-9.6135, -7.6911, -1.9191], [-7.6919, -5.7694, -1.9206], [-5.7675, -3.8449, -1.9228], [-3.843, -1.9205, -1.9205], [-1.9214, 0.0011, -1.9192], [-9.6387, -9.6126, 0.0262], [-7.6934, -7.691, 0.0011], [-5.7676, -5.7664, -0.0019], [-3.846, -3.845, -0.0019], [-1.9214, -1.9191, 0.001], [0.0001, 0.0264, 0.0263], [-9.6136, 0.0011, -5.7708], [-9.6105, -1.9235, -3.845], [-7.6888, -0.0019, -3.845], [-9.6105, -3.845, -1.9235], [-7.6919, -1.9206, -1.9205], [-5.7675, -0.0018, -1.9236], [-9.6137, -5.7709, 0.0012], [-7.689, -3.8451, -0.0019], [-5.7674, -1.9235, -0.0019], [-3.8417, 0.0011, 0.0011], [-9.6135, 0.0012, -1.9192], [-9.6134, -1.9192, 0.001], [-7.6932, 0.0011, 0.0012]]}}}], "hops, with energies likewise": [{"hop": 1, "from form": 1, "to form": 1, "moves": ["Ir goes 2.64 Å along about ⟨1-10⟩, from Ir's site to Ir's site"], "saddle, eV": {"r²SCAN": 2.68, "PBEsol": 2.8, "RPBE": 2.51}, "r²SCAN Vineyard prefactor from form 1, THz": 67.0}], "directions": {"in any direction": {"the hops in one period of r²SCAN's route, each in some orientation and sense": [1], "limiting hop": {"r²SCAN": 1, "PBEsol": 1, "RPBE": 1}, "migration barrier, eV": {"r²SCAN": 2.68, "PBEsol": 2.8, "RPBE": 2.51, "spread": "0.29 eV, or 11% of their mean size"}, "activation energy, with its formation, eV": {"r²SCAN": 4.31, "PBEsol": 4.69, "RPBE": 4.05, "spread": "0.64 eV, or 15% of their mean size"}, "r²SCAN migration volume": 3.5, "r²SCAN barrier in the fixed cell, with the structures' own k-points and smearing, eV": {"our DFT code": 2.85, "VASP's single points on our DFT code's structures": 2.84}, "rates": {"r²SCAN unstable mode, i THz": 2.4, "r²SCAN Vineyard prefactor from form 1, in the fixed cell, THz": 67.0, "prefactor with thermal expansion, as used, THz": 460.0, "log10 of the passages over one such saddle each way, per second, over the number of defects in the lowest form": {"100 °C": {"r²SCAN": -21.5, "PBEsol": -23.1, "RPBE": -19.2, "spread": 3.9}, "300 °C": {"r²SCAN": -8.9, "PBEsol": -9.9, "RPBE": -7.4, "spread": 2.5}, "400 °C": {"r²SCAN": -5.4, "PBEsol": -6.3, "RPBE": -4.1, "spread": 2.2}}}, "log10 of the defect's own diffusion coefficient at 300 °C, in cm²/s": {"r²SCAN": -23.7, "PBEsol": -24.8, "RPBE": -22.2}, "limiting saddle, in r²SCAN": {"moving atoms": [{"element": "Ir", "off the straight line": 0.0, "neighbours": {"Ir": "4 at 2.49, 4 at 2.91"}, "Bader charge": 0.09, "Bader volume": 16.9}], "structure": {"elements, in order": "Ir107", "positions": [[-3.7349, -9.546, -9.6124], [-0.9618, -8.6516, -9.6126], [-0.0662, -5.8771, -9.6124], [-1.955, -9.6449, -7.5625], [0.0325, -7.6574, -7.563], [0.0135, -9.6258, -5.7592], [-7.713, -9.6149, -9.6125], [-5.7444, -7.6874, -9.6124], [-3.8252, -5.7873, -9.6125], [-1.925, -3.868, -9.6125], [0.0024, -1.8993, -9.6125], [-5.7574, -9.612, -7.707], [-3.8398, -7.6708, -7.6943], [-1.9416, -5.7726, -7.6943], [-0.0004, -3.855, -7.707], [-3.8656, -9.6114, -5.7496], [-1.9359, -7.6764, -5.7592], [-0.001, -5.7468, -5.7497], [-1.9251, -9.615, -3.845], [0.0026, -7.6873, -3.845], [0.0135, -9.6259, -1.9308], [-9.7222, -7.7561, -9.6125], [-7.7018, -5.7684, -9.6125], [-5.7755, -3.837, -9.6125], [-3.844, -1.9105, -9.6125], [-1.8562, 0.1101, -9.6124], [-9.6177, -9.6315, -7.6943], [-7.7001, -7.6903, -7.707], [-5.7671, -5.7638, -7.6927], [-3.8486, -3.8453, -7.6927], [-1.9221, -1.9124, -7.7071], [0.0191, 0.0052, -7.6942], [-7.6914, -9.6124, -5.7831], [-5.7661, -7.6899, -5.783], [-3.8484, -5.7641, -5.764], [-1.9225, -3.8463, -5.7831], [0.0, -1.9211, -5.783], [-5.7937, -9.6129, -3.845], [-3.8603, -7.6853, -3.845], [-1.9271, -5.7522, -3.845], [0.0004, -3.8187, -3.845], [-3.8657, -9.6115, -1.9404], [-1.9359, -7.6764, -1.9308], [-0.001, -5.7468, -1.9403], [-1.9551, -9.6449, -0.1275], [0.0325, -7.6574, -0.127], [-9.6135, -3.8568, -9.6124], [-7.682, -1.9305, -9.6125], [-5.7556, 0.001, -9.6125], [-9.6171, -5.772, -7.6847], [-7.6935, -3.8485, -7.6792], [-5.764, -1.9189, -7.6792], [-3.8405, 0.0046, -7.6847], [-9.5919, -7.6909, -5.7497], [-7.6906, -5.7692, -5.766], [-5.766, -3.8464, -5.7686], [-3.8433, -1.9219, -5.766], [-1.9216, -0.0206, -5.7496], [-9.5972, -9.617, -3.845], [-7.6638, -7.6894, -3.845], [-5.7752, -5.7629, -3.845], [-3.8495, -3.8372, -3.845], [-1.923, -1.9487, -3.845], [0.0046, -0.0152, -3.845], [-7.6914, -9.6124, -1.9069], [-5.7661, -7.6899, -1.907], [-3.8484, -5.7641, -1.926], [-1.9225, -3.8463, -1.9069], [-0.0001, -1.9211, -1.907], [-5.7574, -9.612, 0.0171], [-3.8399, -7.6709, 0.0043], [-1.9416, -5.7727, 0.0043], [-0.0004, -3.855, 0.017], [-9.6323, 0.0199, -9.6125], [-9.6089, -1.9221, -7.6927], [-7.6904, -0.0035, -7.6927], [-9.6142, -3.8455, -5.766], [-7.6915, -1.9209, -5.7686], [-5.7669, 0.0018, -5.766], [-9.6029, -5.7578, -3.845], [-7.6869, -3.8418, -3.845], [-5.7706, -1.9256, -3.845], [-3.8546, -0.0096, -3.845], [-9.5919, -7.6909, -1.9403], [-7.6906, -5.7692, -1.924], [-5.766, -3.8464, -1.9213], [-3.8432, -1.9219, -1.924], [-1.9216, -0.0206, -1.9404], [-9.6177, -9.6314, 0.0043], [-7.7, -7.6903, 0.0171], [-5.7671, -5.7638, 0.0027], [-3.8486, -3.8453, 0.0027], [-1.9221, -1.9124, 0.0171], [0.0191, 0.0052, 0.0043], [-9.6091, -0.0033, -5.764], [-9.6079, -1.9301, -3.845], [-7.6823, -0.0045, -3.845], [-9.6142, -3.8456, -1.924], [-7.6915, -1.921, -1.9214], [-5.7669, 0.0018, -1.924], [-9.6171, -5.772, -0.0053], [-7.6935, -3.8485, -0.0108], [-5.7639, -1.9189, -0.0108], [-3.8405, 0.0046, -0.0053], [-9.6091, -0.0033, -1.926], [-9.6089, -1.9221, 0.0027], [-7.6904, -0.0036, 0.0027]]}}}}, "repeated in a cell of 256 sites, with no vibrations": {"formation energy, eV": {"r²SCAN": 1.62, "PBEsol": 1.88, "RPBE": 1.53}, "migration barrier, eV": {"in any direction": {"r²SCAN": 2.74, "PBEsol": 2.84, "RPBE": 2.55}}}, "for reference, copper's vacancy, calculated alike": {"migration barrier, eV": {"r²SCAN": 0.81, "PBEsol": 0.82, "RPBE": 0.69}, "activation energy, with its formation, eV": {"r²SCAN": 1.96, "PBEsol": 2.07, "RPBE": 1.68}}, "run_times": ["r²SCAN relaxation of the crystal, and its stresses in each functional, in our DFT code (1 atoms): 17 s on 16 vCPUs (AMD EPYC).", "r²SCAN relaxation in our DFT code (108 atoms): 24 s on 16 vCPUs (AMD EPYC).", "r²SCAN single point, with a search for lower electronic states, in our DFT code, 6 runs (107 to 256 atoms): 22 to 53 s each on one H200.", "PBEsol single point, with a search for lower electronic states, in our DFT code, 6 runs (107 to 256 atoms): 16 to 33 s each on one H200.", "RPBE single point, with a search for lower electronic states, in our DFT code, 5 runs (107 to 256 atoms): 15 to 28 s each on one H200.", "r²SCAN vibrations in our DFT code, 4 runs (107 to 108 atoms): 17 to 428 s each on one H200.", "search for forms and paths on a learned potential, 2 runs (107 to 255 atoms): 174 to 386 s each on 16 vCPUs (AMD EPYC).", "r²SCAN single points on proposed structures in our DFT code (107 atoms): 226 s on 16 vCPUs (AMD EPYC).", "r²SCAN relaxation in our DFT code, 3 runs (107 to 256 atoms): 11 to 21 s each on one H200.", "r²SCAN climbing-image elastic band in our DFT code, 2 runs (107 to 255 atoms): 49 to 123 s each on one H200.", "r²SCAN single points on proposed structures in our DFT code (255 atoms): 32 s on one H200.", "RPBE single point, with a search for lower electronic states, in our DFT code (255 atoms): 26 s on one H100."]}